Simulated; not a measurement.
{"material": "Pm-3m YMg(100) on R-3m LaCuO₂(01-12)", "family": "metals on semiconductors and insulators", "design": {"substrate": "LaCuO2", "film": "YMg", "fit": 1}, "method": "One abrupt interface between two stoichiometric slabs in vacuum, at 0 K, with the film strained to the substrate. Indices are on the axes of each space group's standard setting. Each crystal was relaxed beforehand in r²SCAN+rVV10 in VASP. The learned potential PET-MAD ranked its faces and endings, and with D3 chose the arrangement, and but for magnetic metals and some other magnets set the film's thinning and inner displacements and each slab's far face, which DFT holds as they are. r²SCAN+rVV10 in our DFT code (PAW, 480 eV, dipole correction) relaxed up to 6 Å on each side of the interface, and the same atoms of each slab alone, for up to three pairs of endings. The values are those of the pair with the highest work of separation less the cost of its two cuts, which is the potential's less what the bare slabs gain in DFT. Band edges are those of the unstrained bulk crystals in HSE06, plus any spin–orbit shift from r²SCAN in VASP, lined up by the atoms' potentials in each slab's middle, and followed to the interface along any field there.", "check_against_measurements": {"summary": "The barriers were compared with published measurements on 249 pairs, whatever face was measured and with a pair's two barriers related by its measured gap, and were 0.45 eV off for electrons and 0.53 for holes (root mean square), with the largest misses on wide gaps. Their differences between two substrates under one metal beat predicting none, though for electrons only narrowly without the gaps of over 5 eV, but those between two metals on one substrate didn't: they were 0.44 eV off against 0.38, though 70% of those measured at 0.2 eV or more had the right sign. The works were compared with those of 62 pairs, mostly from liquid drops on ceramics or glass and then raised by 28% (the median by which the solid metals' calculated surface energies exceed their liquids' measured surface tensions), and were 0.76 J/m² too high on average, most of all on nitrides, SiC and diamond, and their differences were worse than predicting none (1.04 against 0.54 J/m²). The dipole is unchecked. Where two metals' barriers were calculated to differ by 0.65 eV or more, the measured difference was typically a third of that, so a ranking of metals is the calculation's, and may not hold in real contacts. The 25 electron barriers that were calculated at 0.6 eV or less, with 1.5 eV or more for holes, were 0.5 eV too low on average. About a fifth of the library was added after this comparison: most of its magnets, ordered alloys and semimetals, every crystal of over 24 atoms, and those with Pr, Nd or a noble gas. Eleven electron barriers with those metals, seven of them Cr's, were then 0.77 eV off, or 0.43 without Cr on BN, which was 2.2 eV too low. Three more were stopped unfinished.", "properties": {"electron barrier": {"bar": "missed, with an error in a change of substrate of 0.63 eV, against a bar of 0.40 and 1.31 for predicting no change", "least_change_taken_as_resolved": "0.65 eV"}, "hole barrier": {"bar": "missed, with an error in a change of substrate of 0.80 eV, against a bar of 0.40 and 1.71 for predicting no change", "least_change_taken_as_resolved": "0.8 eV"}}, "failed": {"a barrier's change between two metals on one substrate": "an error of 0.44 eV, against a bar of 0.40 and 0.38 for predicting no change", "work of separation": "an error in a change of 1.04 J/m², against a bar of 0.45 and 0.54 for predicting no change"}}, "known_limit": "Against measurements of liquid metals on crystals with a gap, this method's works of separation did worse than predicting no change. They are those of ideal, clean faces, and can be many times the measured ones, above all on diamond, SiC and nitrides. Our DFT code often warns that a k-mesh, which is shifted off Γ, lacks the crystal's symmetry. For 107 bulk crystals with that warning, the HSE06 gaps were within 0.1 eV of VASP's. Its effect on the slabs is untested.", "warnings": ["Nothing tests how far the two crystals would react in time, or whether this interface could be grown. Other faces, endings or oxygen contents can give very different values."], "caution": "Some of these results are doubtful; see the notes after them.", "substrate": {"formula": "LaCuO2", "space_group": "R-3m", "lattice_lengths_A": [3.832, 3.832, 16.906], "face": "(01-12)", "cells_in_the_ending": 1, "outer_planes_before_relaxing": "O, LaCu at 0.7 Å, O at 1.3 Å", "on_the_relaxed_bare_face": "each element's outermost atom lies at a depth of 0.0 Å for O, 0.5 Å for La and 0.6 Å for Cu", "hse06_gap_eV": 3.82, "r2scan_rvv10_gap_without_spin_orbit_coupling_eV": 2.72, "spin_orbit_coupling_included": true, "bare_ionisation_energy_eV": 5.32, "bare_electron_affinity_eV": 1.5}, "film": {"formula": "YMg", "space_group": "Pm-3m", "lattice_lengths_A": [3.802, 3.802, 3.802], "face": "(100)", "cells_in_the_ending": 1, "outer_planes_before_relaxing": "Y, Mg at 1.9 Å", "on_the_relaxed_bare_face": "each element's outermost atom lies at a depth of 0.0 Å for Y and 1.8 Å for Mg", "note": "The lattice lengths are the unstrained crystal's, and the bare levels the strained film's.", "bare_work_function_eV": 3.02}, "fit": "5 cells of YMg(100) on 3 of LaCuO₂(01-12), with [010] along [2-1-10], in 69.6 Å² and 112 atoms; the film is strained by +0.8% and −4.5% in the plane and +2.5% along its normal", "values": {"electron_barrier_eV": 0.56, "hole_barrier_eV": 3.25, "work_of_separation_J_per_m2": 1.5, "shortest_distance_across_A": 2.14, "interface_dipole_eV": 0.95}, "standard_errors": {}, "definitions": {"electron_barrier_eV": "The substrate's conduction edge less the Fermi level.", "hole_barrier_eV": "The Fermi level less the substrate's valence edge.", "work_of_separation_J_per_m2": "The energy to part the interface into two relaxed slabs, with the film still strained.", "shortest_distance_across_A": "The shortest distance between an atom of the substrate and one of the film.", "interface_dipole_eV": "How far joining raises the film's levels against the substrate's, from where a common vacuum level puts them."}, "search": ["the learned potential PET-MAD, with D3's dispersion, relaxed 32 placings of 2 pairs of endings, and has a work of separation of 1.76 J/m² for this one", "LaCuO₂ ends, before relaxing and in one cell of its face, in O, LaCu at 0.7 Å, O at 1.3 Å", "YMg ends, before relaxing and in one cell of its face, in Y, Mg at 1.9 Å"], "other_endings": ["in the same DFT with YMg ending in Mg, Y at 1.9 Å, which ranks 0.47 J/m² behind: electron barrier 0.73 eV, hole barrier 3.09 eV, dipole +1.30 eV and work of separation 1.03 J/m², with a bare work function of 3.53 eV for YMg and Mg–O nearest across (its joined cell's furthest atom, of Mg, moved 0.59 Å)"], "bonding": "shortest distance across 2.14 Å (Y–O, the film's atom first); contacts within 1.17 times their covalent radii and 0.7 Å of both atoms' shortest: Y–O 7.2 per nm² at 2.14–2.34 Å, Y–Cu 4.3 per nm² at 2.76–2.79 Å", "structure": {"cell_A": [[3.832, 0.0, 0.0], [0.0, 18.162, 0.0], [0.0, 0.0, 46.08]], "symbols": "O La Cu O O La Cu O O La Cu O O La Cu O O La Cu O O La Cu O O La Cu O O La Cu O O La Cu O O La Cu O O La Cu O O La Cu O O La Cu O O La Cu O O La Cu O O La Cu O O La Cu O O La Cu O Mg Y Mg Y Mg Y Mg Y Mg Y Mg Y Mg Y Mg Y Mg Y Mg Y Mg Y Mg Y Mg Y Mg Y Mg Y Mg Y Mg Y Mg Y Mg Y Mg Y", "substrate_atoms": 72, "positions_from_the_learned_potential_A": [[0.0, 4.65, 6.87], [1.92, 5.85, 7.35], [0.01, 2.96, 7.44], [0.01, 1.24, 7.95], [1.92, 5.86, 9.7], [0.0, 1.18, 10.35], [1.92, 4.19, 10.37], [1.92, 2.51, 11.02], [0.0, 1.06, 12.78], [1.92, 2.42, 13.44], [0.0, 5.44, 13.44], [3.83, 3.77, 14.09], [1.92, 2.28, 15.87], [0.0, 3.63, 16.53], [1.92, 0.6, 16.53], [1.92, 4.98, 17.18], [0.01, 3.52, 19.0], [1.92, 4.94, 19.57], [0.0, 1.88, 19.7], [3.82, 0.25, 20.51], [1.93, 5.37, 21.93], [3.81, 0.81, 22.82], [2.12, 4.26, 23.5], [1.9, 2.1, 23.45], [0.0, 10.7, 6.87], [1.92, 11.9, 7.35], [0.01, 9.02, 7.44], [0.01, 7.3, 7.95], [1.92, 11.91, 9.7], [0.0, 7.24, 10.35], [1.92, 10.24, 10.37], [1.92, 8.56, 11.02], [0.0, 7.12, 12.78], [1.92, 8.47, 13.44], [0.0, 11.5, 13.44], [3.83, 9.82, 14.09], [1.92, 8.33, 15.87], [0.0, 9.68, 16.53], [1.92, 6.66, 16.53], [1.92, 11.03, 17.18], [3.83, 9.75, 18.99], [1.91, 11.09, 19.53], [0.01, 8.05, 19.54], [0.01, 6.34, 20.09], [1.91, 10.95, 21.98], [0.02, 6.6, 22.43], [1.92, 9.32, 22.75], [1.91, 7.87, 23.92], [0.0, 16.76, 6.87], [1.92, 17.96, 7.35], [0.01, 15.07, 7.44], [0.01, 13.35, 7.95], [1.92, 17.96, 9.7], [0.0, 13.29, 10.35], [1.92, 16.29, 10.37], [1.92, 14.62, 11.02], [0.0, 13.17, 12.78], [1.92, 14.52, 13.44], [0.0, 17.55, 13.44], [3.83, 15.88, 14.09], [1.92, 14.38, 15.87], [0.0, 15.74, 16.53], [1.92, 12.71, 16.53], [1.92, 17.09, 17.18], [3.83, 15.84, 19.03], [1.91, 17.16, 19.54], [3.83, 14.16, 19.71], [3.83, 12.46, 20.3], [1.9, 17.33, 23.28], [3.82, 12.28, 22.61], [1.9, 15.47, 23.14], [1.9, 13.64, 23.39], [3.81, 0.74, 39.21], [1.89, 2.56, 37.22], [3.81, 0.74, 35.27], [1.89, 2.56, 33.34], [3.81, 0.74, 31.39], [1.88, 2.55, 29.48], [3.79, 0.74, 27.44], [1.85, 2.6, 25.59], [3.81, 15.27, 39.21], [1.89, 17.09, 37.22], [3.81, 15.27, 35.27], [1.89, 17.09, 33.34], [3.81, 15.27, 31.39], [1.89, 17.09, 29.46], [3.81, 15.32, 27.48], [1.89, 17.13, 25.49], [3.81, 11.64, 39.21], [1.89, 13.46, 37.22], [3.81, 11.64, 35.27], [1.89, 13.46, 33.34], [3.81, 11.64, 31.39], [1.89, 13.44, 29.43], [3.81, 11.58, 27.38], [1.89, 13.51, 25.57], [3.81, 8.01, 39.21], [1.89, 9.83, 37.22], [3.81, 8.01, 35.27], [1.89, 9.82, 33.34], [3.81, 8.01, 31.39], [1.89, 9.85, 29.45], [3.81, 7.99, 27.59], [1.9, 9.62, 25.51], [3.81, 4.38, 39.21], [1.89, 6.19, 37.22], [3.81, 4.38, 35.27], [1.89, 6.19, 33.34], [3.81, 4.38, 31.39], [1.88, 6.2, 29.51], [3.79, 4.42, 27.61], [1.91, 6.25, 25.57]], "relaxed_positions_A": [[0.0, 4.65, 6.87], [1.92, 5.85, 7.35], [0.01, 2.96, 7.44], [0.01, 1.24, 7.95], [1.92, 5.86, 9.7], [0.0, 1.18, 10.35], [1.92, 4.19, 10.37], [1.92, 2.51, 11.02], [0.0, 1.06, 12.78], [1.92, 2.42, 13.44], [0.0, 5.44, 13.44], [3.83, 3.77, 14.09], [1.92, 2.28, 15.87], [0.0, 3.63, 16.53], [1.92, 0.6, 16.53], [1.92, 4.98, 17.18], [0.04, 3.41, 19.0], [1.97, 4.85, 19.65], [0.01, 1.74, 19.66], [3.82, 0.11, 20.46], [2.01, 5.43, 22.02], [3.75, 0.61, 22.86], [2.51, 4.47, 23.67], [1.83, 1.87, 23.47], [0.0, 10.7, 6.87], [1.92, 11.9, 7.35], [0.01, 9.02, 7.44], [0.01, 7.3, 7.95], [1.92, 11.91, 9.7], [0.0, 7.24, 10.35], [1.92, 10.24, 10.37], [1.92, 8.56, 11.02], [0.0, 7.12, 12.78], [1.92, 8.47, 13.44], [0.0, 11.5, 13.44], [3.83, 9.82, 14.09], [1.92, 8.33, 15.87], [0.0, 9.68, 16.53], [1.92, 6.66, 16.53], [1.92, 11.03, 17.18], [3.82, 9.61, 18.91], [1.91, 10.93, 19.58], [0.03, 7.92, 19.46], [0.07, 6.23, 20.04], [1.91, 11.03, 21.97], [0.1, 6.75, 22.42], [1.91, 9.4, 22.73], [1.89, 7.94, 23.9], [0.0, 16.76, 6.87], [1.92, 17.96, 7.35], [0.01, 15.07, 7.44], [0.01, 13.35, 7.95], [1.92, 17.96, 9.7], [0.0, 13.29, 10.35], [1.92, 16.29, 10.37], [1.92, 14.62, 11.02], [0.0, 13.17, 12.78], [1.92, 14.52, 13.44], [0.0, 17.55, 13.44], [3.83, 15.88, 14.09], [1.92, 14.38, 15.87], [0.0, 15.74, 16.53], [1.92, 12.71, 16.53], [1.92, 17.09, 17.18], [3.82, 15.72, 18.94], [1.9, 16.97, 19.61], [3.82, 14.03, 19.59], [3.82, 12.33, 20.16], [1.84, 17.21, 23.38], [3.81, 12.44, 22.53], [1.88, 15.37, 23.21], [1.89, 13.54, 23.54], [3.74, 0.74, 39.25], [1.83, 2.56, 37.26], [3.74, 0.74, 35.3], [1.83, 2.56, 33.38], [3.74, 0.74, 31.43], [1.81, 2.56, 29.46], [3.72, 0.75, 27.45], [1.75, 2.55, 25.49], [3.74, 15.27, 39.25], [1.83, 17.09, 37.26], [3.74, 15.27, 35.3], [1.83, 17.09, 33.38], [3.74, 15.27, 31.43], [1.83, 17.11, 29.49], [3.76, 15.31, 27.58], [1.83, 17.07, 25.58], [3.74, 11.64, 39.25], [1.83, 13.45, 37.26], [3.74, 11.64, 35.3], [1.83, 13.45, 33.38], [3.74, 11.64, 31.43], [1.84, 13.42, 29.45], [3.77, 11.53, 27.48], [1.86, 13.49, 25.69], [3.74, 8.01, 39.25], [1.83, 9.82, 37.26], [3.74, 8.0, 35.3], [1.83, 9.82, 33.38], [3.74, 8.0, 31.43], [1.84, 9.83, 29.52], [3.75, 8.02, 27.61], [1.87, 9.6, 25.52], [3.74, 4.37, 39.25], [1.83, 6.19, 37.26], [3.74, 4.37, 35.3], [1.83, 6.19, 33.38], [3.74, 4.37, 31.43], [1.82, 6.18, 29.52], [3.71, 4.41, 27.58], [1.83, 6.33, 25.6]], "largest_force_eV_per_A": 0.052}, "notes_on_the_results": {"warnings": ["The joined cell has rearranged, moving an atom of Cu in LaCuO₂ by 1.8 Å, and another search could end elsewhere.", "The crystals have begun to react or mix, and the values include that. These atoms have lost at least half of their shortest bonds to their own crystal, and are bonded to the other: 1 Cu of LaCuO₂ (from O to Y) and 1 O of LaCuO₂ (from Cu to Y)."]}, "run_times": ["structure search with the learned potential PET-MAD and D3 (112 atoms): 129 s on 16 vCPUs (Intel Xeon).", "r²SCAN+rVV10 potentials and edges of a bulk crystal in our DFT code (4 atoms): 9 s on 16 vCPUs (Intel Xeon).", "HSE06 band edges of a bulk crystal in our DFT code (4 atoms): 7 s on 16 vCPUs (AMD EPYC).", "r²SCAN+rVV10 relaxation of a slab in our DFT code, 5 runs (40 to 112 atoms): 22 to 710 s each on 16 vCPUs (AMD EPYC, Intel Xeon).", "r²SCAN+rVV10 single point of a slab in our DFT code, 5 runs (40 to 112 atoms): 24 to 503 s each on 16 vCPUs (AMD EPYC, Intel Xeon)."]}